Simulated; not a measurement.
{"material": "Fm-3m CoSi₂(111) on C2/m In₂Si₂O₇(110)", "family": "metals on semiconductors and insulators", "design": {"substrate": "In2Si2O7", "film": "CoSi2", "fit": 1}, "method": "One abrupt interface between two stoichiometric slabs in vacuum, at 0 K, with the film strained to the substrate. Indices are on the axes of each space group's standard setting. Each crystal was relaxed beforehand in r²SCAN+rVV10 in VASP. The learned potential PET-MAD ranked its faces and endings, and with D3 chose the arrangement, and but for magnetic metals and some other magnets set the film's thinning and inner displacements and each slab's far face, which DFT holds as they are. r²SCAN+rVV10 in our DFT code (PAW, 480 eV, dipole correction) relaxed up to 6 Å on each side of the interface, and the same atoms of each slab alone, for up to three pairs of endings. The values are those of the pair with the highest work of separation less the cost of its two cuts, which is the potential's less what the bare slabs gain in DFT. Band edges are those of the unstrained bulk crystals in HSE06, plus any spin–orbit shift from r²SCAN in VASP, lined up by the atoms' potentials in each slab's middle, and followed to the interface along any field there.", "check_against_measurements": {"summary": "The barriers were compared with published measurements on 249 pairs, whatever face was measured and with a pair's two barriers related by its measured gap, and were 0.45 eV off for electrons and 0.53 for holes (root mean square), with the largest misses on wide gaps. Their differences between two substrates under one metal beat predicting none, though for electrons only narrowly without the gaps of over 5 eV, but those between two metals on one substrate didn't: they were 0.44 eV off against 0.38, though 70% of those measured at 0.2 eV or more had the right sign. The works were compared with those of 62 pairs, mostly from liquid drops on ceramics or glass and then raised by 28% (the median by which the solid metals' calculated surface energies exceed their liquids' measured surface tensions), and were 0.76 J/m² too high on average, most of all on nitrides, SiC and diamond, and their differences were worse than predicting none (1.04 against 0.54 J/m²). The dipole is unchecked. Where two metals' barriers were calculated to differ by 0.65 eV or more, the measured difference was typically a third of that, so a ranking of metals is the calculation's, and may not hold in real contacts. The 25 electron barriers that were calculated at 0.6 eV or less, with 1.5 eV or more for holes, were 0.5 eV too low on average. About a fifth of the library was added after this comparison: most of its magnets, ordered alloys and semimetals, every crystal of over 24 atoms, and those with Pr, Nd or a noble gas. Eleven electron barriers with those metals, seven of them Cr's, were then 0.77 eV off, or 0.43 without Cr on BN, which was 2.2 eV too low. Three more were stopped unfinished.", "properties": {"electron barrier": {"bar": "missed, with an error in a change of substrate of 0.63 eV, against a bar of 0.40 and 1.31 for predicting no change", "least_change_taken_as_resolved": "0.65 eV"}, "hole barrier": {"bar": "missed, with an error in a change of substrate of 0.80 eV, against a bar of 0.40 and 1.71 for predicting no change", "least_change_taken_as_resolved": "0.8 eV"}}, "failed": {"a barrier's change between two metals on one substrate": "an error of 0.44 eV, against a bar of 0.40 and 0.38 for predicting no change", "work of separation": "an error in a change of 1.04 J/m², against a bar of 0.45 and 0.54 for predicting no change"}}, "known_limit": "Against measurements of liquid metals on crystals with a gap, this method's works of separation did worse than predicting no change. They are those of ideal, clean faces, and can be many times the measured ones, above all on diamond, SiC and nitrides.", "warnings": ["Nothing tests how far the two crystals would react in time, or whether this interface could be grown. Other faces, endings or oxygen contents can give very different values."], "caution": "Some of these results are doubtful; see the notes after them.", "substrate": {"formula": "In2Si2O7", "space_group": "C2/m", "lattice_lengths_A": [6.643, 8.621, 4.704], "face": "(110)", "cells_in_the_ending": 1, "outer_planes_before_relaxing": "O₂, In at 0.4 Å, Si at 0.9 Å, O at 1.6 Å", "on_the_relaxed_bare_face": "each element's outermost atom lies at a depth of 0.0 Å for O, 0.7 Å for In and 0.9 Å for Si", "hse06_gap_eV": 4.78, "r2scan_rvv10_gap_without_spin_orbit_coupling_eV": 3.6, "spin_orbit_coupling_included": true, "bare_ionisation_energy_eV": 8.74, "bare_electron_affinity_eV": 3.97}, "film": {"formula": "CoSi2", "space_group": "Fm-3m", "lattice_lengths_A": [5.308, 5.308, 5.308], "face": "(111)", "cells_in_the_ending": 1, "outer_planes_before_relaxing": "Si, Co at 0.8 Å, Si at 1.5 Å", "on_the_relaxed_bare_face": "each element's outermost atom lies at a depth of 0.0 Å for Si and 0.6 Å for Co", "note": "The lattice lengths are the unstrained crystal's, and the bare levels the strained film's.", "bare_work_function_eV": 5.16}, "fit": "6 cells of CoSi₂(111) on 3 of In₂Si₂O₇(110), with [10-1] along [1-1-2], in 76.1 Å² and 204 atoms; the film is strained by +4.3% and −0.3% in the plane and −1.0% along its normal", "values": {"electron_barrier_eV": 0.25, "hole_barrier_eV": 4.53, "work_of_separation_J_per_m2": 1.77, "shortest_distance_across_A": 1.72, "interface_dipole_eV": 0.95}, "standard_errors": {"electron_barrier_eV": 0.2, "hole_barrier_eV": 0.2, "interface_dipole_eV": 0.2}, "definitions": {"electron_barrier_eV": "The substrate's conduction edge less the Fermi level.", "hole_barrier_eV": "The Fermi level less the substrate's valence edge.", "work_of_separation_J_per_m2": "The energy to part the interface into two relaxed slabs, with the film still strained.", "shortest_distance_across_A": "The shortest distance between an atom of the substrate and one of the film.", "interface_dipole_eV": "How far joining raises the film's levels against the substrate's, from where a common vacuum level puts them.", "standard_errors": "Rough allowances for tied endings, a field in a slab, charge in r²SCAN's bands or a semimetal's gap on the k-mesh. They aren't statistical, and leave out the method's own error."}, "search": ["the learned potential PET-MAD, with D3's dispersion, relaxed 32 placings, and has a work of separation of 1.83 J/m² for this one", "In₂Si₂O₇ ends, before relaxing and in one cell of its face, in O₂, In at 0.4 Å, Si at 0.9 Å, O at 1.6 Å", "CoSi₂ ends, before relaxing and in one cell of its face, in Si, Co at 0.8 Å, Si at 1.5 Å"], "other_endings": [], "bonding": "shortest distance across 1.72 Å (Si–O, the film's atom first); contacts within 1.17 times their covalent radii and 0.7 Å of both atoms' shortest: Si–O 7.9 per nm² at 1.72–1.80 Å, Co–O 1.3 per nm² at 2.19 Å, Co–In 3.9 per nm² at 2.54–2.61 Å, Si–In 2.6 per nm² at 2.77–2.87 Å", "structure": {"cell_A": [[-5.438, 5.392, 0.0], [-8.674, -5.392, 0.0], [0.0, 0.0, 44.8]], "symbols": "O O In Si O O O Si In O O O O In Si O O O Si In O O O O In Si O O O Si In O O O O In Si O O O Si In O O O O In Si O O O Si In O O O O In Si O O O Si In O O O O In Si O O O Si In O O O O In Si O O O Si In O O O O In Si O O O Si In O O O O In Si O O O Si In O O O O In Si O O O Si In O O O O In Si O O O Si In O O Si Co Si Si Co Si Si Co Si Si Co Si Si Co Si Si Co Si Si Co Si Si Co Si Si Co Si Si Co Si Si Co Si Si Co Si Si Co Si Si Co Si Si Co Si Si Co Si Si Co Si Si Co Si Si Co Si Si Co Si Si Co Si Si Co Si Si Co Si Si Co Si", "substrate_atoms": 132, "positions_from_the_learned_potential_A": [[-6.76, 0.38, 6.83], [-9.83, 2.64, 6.61], [-3.0, -1.39, 7.29], [-6.02, 1.64, 7.55], [-7.12, 2.64, 8.3], [-5.06, 1.06, 8.73], [-3.66, -1.13, 9.25], [-9.24, 0.08, 9.91], [-7.64, 2.99, 10.36], [-1.1, -0.57, 10.69], [-8.34, 1.05, 10.87], [-6.22, 2.23, 11.92], [-3.37, -1.48, 11.92], [-6.91, 0.28, 12.35], [-5.3, 3.25, 12.8], [-6.22, 4.39, 13.54], [-9.26, 2.39, 13.95], [-7.59, 0.4, 14.35], [-8.51, 1.54, 15.09], [-1.47, -0.88, 15.54], [-5.0, 0.87, 15.97], [-7.59, 2.55, 15.97], [-5.49, 3.73, 17.1], [-7.34, 0.02, 17.1], [-6.17, 1.77, 17.53], [-3.83, -0.64, 17.98], [-9.46, 0.49, 18.71], [-3.09, -1.5, 19.12], [-6.86, 1.9, 19.53], [-7.78, 3.03, 20.27], [-5.44, 0.62, 20.72], [-8.97, 2.37, 21.15], [-6.86, 4.05, 21.15], [-4.02, -0.14, 22.44], [-6.53, 1.51, 22.33], [-5.44, 3.32, 22.69], [-7.76, 0.86, 23.14], [-8.67, 1.95, 23.94], [-7.05, 0.1, 24.44], [-6.28, 3.46, 24.74], [-1.54, -0.69, 25.52], [-8.36, 1.49, 25.99], [-2.63, -1.1, 26.7], [-4.98, -0.22, 26.03], [-2.06, 0.38, 6.83], [-5.12, 2.64, 6.61], [-12.41, -1.39, 7.29], [-9.99, -3.75, 7.55], [-11.09, -2.75, 8.3], [-9.03, -4.34, 8.73], [-4.39, 4.26, 9.25], [-4.53, 0.08, 9.91], [-11.61, -2.4, 10.36], [-10.51, -0.57, 10.69], [-3.64, 1.05, 10.87], [-10.19, -3.16, 11.92], [-4.11, 3.91, 11.92], [-2.2, 0.28, 12.35], [-9.27, -2.14, 12.8], [-10.19, -1.01, 13.54], [-4.55, 2.39, 13.95], [-2.89, 0.4, 14.35], [-3.81, 1.54, 15.09], [-10.88, -0.88, 15.54], [-8.97, -4.52, 15.97], [-2.89, 2.55, 15.97], [-9.46, -1.66, 17.1], [-2.64, 0.02, 17.1], [-10.14, -3.62, 17.53], [-13.24, -0.64, 17.98], [-4.75, 0.49, 18.71], [-12.49, -1.5, 19.12], [-2.15, 1.9, 19.53], [-3.08, 3.03, 20.27], [-0.73, 0.62, 20.72], [-4.27, 2.37, 21.15], [-10.83, -1.34, 21.15], [-13.53, -0.11, 22.26], [-1.92, 1.55, 22.35], [-9.42, -2.07, 22.64], [-3.13, 0.94, 23.24], [-4.06, 2.11, 23.94], [-2.35, 0.27, 24.53], [-9.89, -1.36, 24.63], [-11.1, -0.58, 25.38], [-4.81, 2.18, 25.92], [-11.81, -1.69, 26.35], [-0.32, 0.1, 26.27], [-11.47, 0.38, 6.83], [-9.09, -2.76, 6.61], [-7.7, -1.39, 7.29], [-10.72, 1.64, 7.55], [-6.39, -2.75, 8.3], [-9.76, 1.06, 8.73], [-8.36, -1.13, 9.25], [-13.94, 0.08, 9.91], [-6.91, -2.4, 10.36], [-5.8, -0.57, 10.69], [-7.61, -4.34, 10.87], [-5.49, -3.16, 11.92], [-8.08, -1.48, 11.92], [-11.61, 0.28, 12.35], [-4.57, -2.14, 12.8], [-5.49, -1.01, 13.54], [-8.52, -3.0, 13.95], [-12.3, 0.4, 14.35], [-7.78, -3.86, 15.09], [-6.17, -0.88, 15.54], [-9.71, 0.87, 15.97], [-6.86, -2.84, 15.97], [-4.75, -1.66, 17.1], [-12.05, 0.02, 17.1], [-10.88, 1.77, 17.53], [-8.54, -0.64, 17.98], [-8.72, -4.9, 18.71], [-7.79, -1.5, 19.12], [-6.12, -3.49, 19.53], [-7.05, -2.36, 20.27], [-10.14, 0.62, 20.72], [-8.24, -3.02, 21.15], [-6.12, -1.34, 21.15], [-8.63, -0.15, 22.23], [-11.33, 1.41, 22.37], [-4.68, -2.16, 22.66], [-7.21, -4.46, 23.18], [-8.16, -3.33, 23.91], [-12.22, -0.09, 24.37], [-5.59, -2.2, 24.44], [-6.16, -1.01, 25.25], [-8.98, -2.95, 25.87], [-7.26, -1.59, 26.31], [-10.56, 0.7, 26.26], [-7.18, -3.47, 38.19], [-5.54, -1.99, 37.59], [-10.41, 1.29, 36.86], [-5.56, -1.97, 35.31], [-10.43, 1.3, 34.56], [-7.14, -3.51, 33.83], [-10.42, 1.3, 32.29], [-7.15, -3.53, 31.51], [-5.48, -2.04, 30.85], [-7.18, -3.4, 29.23], [-5.45, -2.03, 28.62], [-10.51, 1.22, 27.94], [-2.3, 1.02, 38.19], [-9.33, -2.89, 37.59], [-8.77, -5.0, 36.86], [-9.35, -2.87, 35.31], [-8.79, -4.99, 34.56], [-2.26, 0.98, 33.83], [-8.79, -5.0, 32.27], [-2.25, 0.97, 31.5], [-9.29, -2.93, 30.76], [-2.27, 0.98, 29.21], [-9.32, -2.84, 28.4], [-8.76, -5.03, 27.98], [-6.1, 0.12, 38.19], [-4.46, 1.61, 37.59], [-3.9, -0.5, 36.86], [-4.48, 1.62, 35.31], [-3.91, -0.49, 34.56], [-6.06, 0.09, 33.83], [-3.9, -0.49, 32.27], [-6.05, 0.09, 31.51], [-4.38, 1.56, 30.78], [-6.04, 0.09, 29.26], [-4.36, 1.58, 28.43], [-4.1, -0.53, 27.52], [-9.9, -0.77, 38.19], [-8.26, 0.71, 37.59], [-7.69, -1.4, 36.86], [-8.28, 0.72, 35.31], [-7.71, -1.39, 34.56], [-9.86, -0.81, 33.83], [-7.68, -1.4, 32.27], [-9.81, -0.82, 31.54], [-8.2, 0.68, 30.78], [-9.87, -0.76, 29.27], [-8.22, 0.73, 28.44], [-7.62, -1.37, 27.96], [-5.02, 3.72, 38.19], [-12.05, -0.19, 37.59], [-11.49, -2.3, 36.86], [-12.07, -0.18, 35.31], [-11.51, -2.29, 34.56], [-4.98, 3.68, 33.83], [-11.47, -2.33, 32.29], [-4.97, 3.64, 31.56], [-11.99, -0.27, 31.0], [-5.0, 3.68, 29.31], [-12.1, -0.16, 28.83], [-11.47, -2.21, 27.97], [-8.82, 2.82, 38.19], [-7.18, 4.3, 37.59], [-6.62, 2.19, 36.86], [-1.76, -1.08, 35.31], [-6.63, 2.2, 34.56], [-8.78, 2.78, 33.83], [-6.63, 2.19, 32.28], [-8.78, 2.76, 31.57], [-7.13, 4.25, 30.81], [-8.81, 2.83, 29.32], [-7.13, 4.21, 28.56], [-6.53, 2.15, 28.05]], "relaxed_positions_A": [[-6.76, 0.38, 6.83], [-9.83, 2.64, 6.61], [-3.0, -1.39, 7.29], [-6.02, 1.64, 7.55], [-7.12, 2.64, 8.3], [-5.06, 1.06, 8.73], [-3.66, -1.13, 9.25], [-9.24, 0.08, 9.91], [-7.64, 2.99, 10.36], [-1.1, -0.57, 10.69], [-8.34, 1.05, 10.87], [-6.22, 2.23, 11.92], [-3.37, -1.48, 11.92], [-6.91, 0.28, 12.35], [-5.3, 3.25, 12.8], [-6.22, 4.39, 13.54], [-9.26, 2.39, 13.95], [-7.59, 0.4, 14.35], [-8.51, 1.54, 15.09], [-1.47, -0.88, 15.54], [-5.0, 0.87, 15.97], [-7.59, 2.55, 15.97], [-5.49, 3.73, 17.1], [-7.34, 0.02, 17.1], [-6.17, 1.77, 17.53], [-3.83, -0.64, 17.98], [-9.46, 0.49, 18.71], [-3.09, -1.5, 19.12], [-6.86, 1.9, 19.53], [-7.78, 3.03, 20.27], [-5.44, 0.62, 20.72], [-8.97, 2.37, 21.15], [-6.86, 4.05, 21.15], [-4.0, -0.15, 22.41], [-6.55, 1.53, 22.29], [-5.43, 3.31, 22.73], [-7.77, 0.86, 23.12], [-8.67, 1.97, 23.91], [-7.05, 0.09, 24.38], [-6.29, 3.41, 24.74], [-1.53, -0.73, 25.52], [-8.38, 1.6, 26.02], [-2.66, -1.16, 26.65], [-4.97, -0.18, 25.94], [-2.06, 0.38, 6.83], [-5.12, 2.64, 6.61], [-12.41, -1.39, 7.29], [-9.99, -3.75, 7.55], [-11.09, -2.75, 8.3], [-9.03, -4.34, 8.73], [-4.39, 4.26, 9.25], [-4.53, 0.08, 9.91], [-11.61, -2.4, 10.36], [-10.51, -0.57, 10.69], [-3.64, 1.05, 10.87], [-10.19, -3.16, 11.92], [-4.11, 3.91, 11.92], [-2.2, 0.28, 12.35], [-9.27, -2.14, 12.8], [-10.19, -1.01, 13.54], [-4.55, 2.39, 13.95], [-2.89, 0.4, 14.35], [-3.81, 1.54, 15.09], [-10.88, -0.88, 15.54], [-8.97, -4.52, 15.97], [-2.89, 2.55, 15.97], [-9.46, -1.66, 17.1], [-2.64, 0.02, 17.1], [-10.14, -3.62, 17.53], [-13.24, -0.64, 17.98], [-4.75, 0.49, 18.71], [-12.49, -1.5, 19.12], [-2.15, 1.9, 19.53], [-3.08, 3.03, 20.27], [-0.73, 0.62, 20.72], [-4.27, 2.37, 21.15], [-10.83, -1.34, 21.15], [-13.5, -0.12, 22.23], [-1.92, 1.55, 22.31], [-9.41, -2.07, 22.66], [-3.1, 0.92, 23.24], [-4.02, 2.1, 23.93], [-2.29, 0.25, 24.5], [-9.86, -1.38, 24.62], [-11.06, -0.59, 25.38], [-4.77, 2.15, 25.94], [-11.77, -1.71, 26.35], [-0.3, 0.03, 26.28], [-11.47, 0.38, 6.83], [-9.09, -2.76, 6.61], [-7.7, -1.39, 7.29], [-10.72, 1.64, 7.55], [-6.39, -2.75, 8.3], [-9.76, 1.06, 8.73], [-8.36, -1.13, 9.25], [-13.94, 0.08, 9.91], [-6.91, -2.4, 10.36], [-5.8, -0.57, 10.69], [-7.61, -4.34, 10.87], [-5.49, -3.16, 11.92], [-8.08, -1.48, 11.92], [-11.61, 0.28, 12.35], [-4.57, -2.14, 12.8], [-5.49, -1.01, 13.54], [-8.52, -3.0, 13.95], [-12.3, 0.4, 14.35], [-7.78, -3.86, 15.09], [-6.17, -0.88, 15.54], [-9.71, 0.87, 15.97], [-6.86, -2.84, 15.97], [-4.75, -1.66, 17.1], [-12.05, 0.02, 17.1], [-10.88, 1.77, 17.53], [-8.54, -0.64, 17.98], [-8.72, -4.9, 18.71], [-7.79, -1.5, 19.12], [-6.12, -3.49, 19.53], [-7.05, -2.36, 20.27], [-10.14, 0.62, 20.72], [-8.24, -3.02, 21.15], [-6.12, -1.34, 21.15], [-8.64, -0.14, 22.19], [-11.33, 1.42, 22.34], [-4.66, -2.17, 22.69], [-7.19, -4.49, 23.17], [-8.16, -3.37, 23.89], [-12.18, -0.13, 24.34], [-5.64, -2.22, 24.43], [-6.18, -1.0, 25.24], [-8.96, -2.98, 25.89], [-7.29, -1.54, 26.29], [-10.52, 0.69, 26.24], [-7.2, -3.41, 38.22], [-5.55, -1.93, 37.62], [-10.43, 1.36, 36.89], [-5.57, -1.91, 35.33], [-10.45, 1.37, 34.59], [-7.16, -3.45, 33.85], [-10.43, 1.32, 32.3], [-7.16, -3.5, 31.53], [-5.5, -2.02, 30.88], [-7.14, -3.45, 29.23], [-5.42, -2.05, 28.61], [-10.48, 1.21, 27.95], [-2.32, 1.09, 38.22], [-9.35, -2.82, 37.62], [-8.79, -4.93, 36.89], [-9.37, -2.81, 35.33], [-8.81, -4.92, 34.59], [-2.28, 1.05, 33.85], [-8.8, -4.97, 32.29], [-2.26, 1.0, 31.51], [-9.31, -2.92, 30.76], [-2.25, 0.95, 29.21], [-9.29, -2.89, 28.41], [-8.76, -5.07, 28.01], [-6.12, 0.19, 38.22], [-4.48, 1.67, 37.62], [-3.91, -0.44, 36.89], [-4.5, 1.68, 35.33], [-3.93, -0.43, 34.59], [-6.08, 0.15, 33.85], [-3.91, -0.47, 32.29], [-6.07, 0.11, 31.54], [-4.41, 1.56, 30.8], [-6.01, 0.05, 29.27], [-4.34, 1.54, 28.42], [-4.14, -0.56, 27.48], [-9.92, -0.71, 38.22], [-8.27, 0.77, 37.62], [-7.71, -1.34, 36.89], [-8.29, 0.78, 35.33], [-7.73, -1.33, 34.59], [-9.87, -0.75, 33.85], [-7.7, -1.37, 32.28], [-9.84, -0.8, 31.52], [-8.22, 0.69, 30.81], [-9.83, -0.79, 29.24], [-8.2, 0.73, 28.48], [-7.59, -1.39, 27.97], [-5.04, 3.78, 38.22], [-12.07, -0.13, 37.62], [-11.51, -2.24, 36.89], [-12.09, -0.11, 35.33], [-11.53, -2.23, 34.59], [-5.0, 3.74, 33.85], [-11.47, -2.3, 32.29], [-4.97, 3.66, 31.58], [-12.02, -0.24, 30.99], [-4.97, 3.65, 29.32], [-12.06, -0.2, 28.8], [-11.44, -2.26, 27.99], [-8.84, 2.88, 38.22], [-7.19, 4.36, 37.62], [-6.63, 2.25, 36.89], [-1.78, -1.01, 35.33], [-6.65, 2.27, 34.59], [-8.8, 2.84, 33.85], [-6.63, 2.21, 32.29], [-8.79, 2.79, 31.59], [-7.13, 4.25, 30.86], [-8.81, 2.81, 29.34], [-7.12, 4.17, 28.61], [-6.49, 2.13, 28.12]], "largest_force_eV_per_A": 0.043}, "notes_on_the_results": {"warnings": ["The Fermi level has reached r²SCAN's own conduction band, whose carriers hold it back, so the barriers are less sure. The edges are read just behind the relaxed atoms."]}, "run_times": ["structure search with the learned potential PET-MAD and D3 (204 atoms): 938 s on 16 vCPUs (AMD EPYC).", "r²SCAN+rVV10 potentials and edges of a bulk crystal in our DFT code (11 atoms): 7 s on 16 vCPUs (AMD EPYC).", "HSE06 band edges of a bulk crystal in our DFT code (11 atoms): 8 s on 16 vCPUs (AMD EPYC).", "r²SCAN+rVV10 relaxation of a slab in our DFT code, 3 runs (72 to 204 atoms): 67 to 401 s each on 16 vCPUs (Intel Xeon).", "r²SCAN+rVV10 single point of a slab in our DFT code, 3 runs (72 to 204 atoms): 133 to 481 s each on 16 vCPUs (Intel Xeon)."]}